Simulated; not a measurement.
{"formula": "ZrTi6Bi6", "space_group": "P6/mmm", "property": "a calculation that gave no result", "of": {"calculation": "a search for hops in a learned potential", "settings": {"ion": "Ti", "by": "vacancy"}}, "method": {"name": "a search for hops in a learned potential, for the crystal as relaxed in r²SCAN", "program": "UPET 0.3.1, and the DFT code"}, "structure": {"cell": {"a": 5.802, "c": 9.634}, "sites": [["Zr", "1a", 0, 0, 0], ["Ti", "6i", 0.5, 0, 0.2502], ["Bi", "2c", "1/3", "2/3", 0], ["Bi", "2d", "1/3", "2/3", 0.5], ["Bi", "2e", 0, 0, 0.3109]], "relaxed_in": "r²SCAN", "starting_structure": "a guess, made by putting other elements into another crystal's structure, and relaxing or resizing it with learned potentials"}, "ground_state": {"method": "r²SCAN", "program": "dft", "energy_above_hull_meV_per_atom": 0, "magnetic_order": "none"}, "notes_on_the_results": {"notes": ["No barrier is given for Ti by vacancies in all three directions, since the lowest path that was found between Ti's own sites needs a hop of 5.63 Å, while Bi's lie 2.93 Å from them, so that a cycle of jumps through those, which isn't tried, may be lower. So DFT had no sound path to calculate. The search ran in the learned potential PET-MAD, in a supercell of 78 atoms that repeats every 10.0 Å, with the crystal's lattice held. The vacancy and its saddles were then relaxed again in a cell of 312 atoms (20.1 Å), whose energies are given. Energies are counted from the vacancy's lowest form. The lowest hops are one of 2.90 Å along a, with its saddle at 1.97 eV; one of 5.80 Å along a, at 3.39 eV; one of 5.63 Å along ⟨101⟩, at 3.41 eV (4.34 in the smaller cell); one of 5.62 Å along ⟨101⟩, at 3.44 eV; one of 4.82 Å along c, at 3.52 eV (4.36 in the smaller cell). Of 6 candidate hops, all were followed to a saddle. As the potential relaxes them, without DFT, the hops that it followed to a saddle cross the crystal in all three directions at 3.44 eV, which fails a check and may be far off. That figure doesn't count as a value. Every barrier, place, length and energy here, but the perfect crystal's, comes from structures that the learned potential relaxed and DFT didn't. In the supercell the potential has 1.99 eV for the saddle that limits its own easiest path, and on the same structures, with no atom moved, a second potential, PET-OMat, has 1.90 eV."]}, "run_times": {"this_calculation": ["The learned potential PET-MAD, relaxations and nudged elastic bands for a vacancy's hops, then single points of the smaller cell in PET-OMat (77 atoms, at least 6 paths, minima and saddles relaxed again with 311 atoms): 15 min on 16 vCPUs (Intel Xeon)."]}}